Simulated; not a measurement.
{"formula": "Ca8Rh", "space_group": "Fm-3m", "property": "magnetic ground state among collinear orders", "method": {"name": "r²SCAN", "program": "dft", "known_error": "On metals with no moment on V to Ni or in an f shell in our tests, it told rightly whether a magnet has a net moment or is an antiferromagnet in 4 of 7, gave moments to 7 of 18 that have no magnetic order, and made weak magnets' moments several times too large. Its competing phases and elements may have used any of our builds. Put on one zero, their energies agreed within 0.13 meV per atom in nine of ten, but about one magnetic run in fifty ended in another state."}, "notes": ["The moments are spins alone, and a site's is that within a sphere whose radius is about 0.4 of its atom's shortest bond.", "A label such as Ca1 counts that element's sites, in the structure's order.", "The polarisation is averaged over about 0.1 eV."], "caution": "Some of these results are doubtful; see the notes after them.", "values": {"magnetic_order": "ferromagnetic", "kind_of_order_is_decided_in_this_method": false, "net_moment_μB_per_formula_unit": 1.18, "magnetisation_T": 0.039, "site_moments_μB": {"Ca1": 0.08, "Rh": 0.05}, "spin_polarisation_at_fermi_level_percent": 16}, "structure": {"cell": {"a": 11.211}, "sites": [["Ca", "8c", 0.25, 0.25, 0.25], ["Ca", "24e", 0.2456, 0, 0], ["Rh", "4a", 0, 0, 0]], "relaxed_in": "r²SCAN", "starting_structure": "a guess, made by putting other elements into another crystal's structure, and relaxing or resizing it with learned potentials"}, "ground_state": {"method": "r²SCAN", "program": "dft", "energy_above_hull_meV_per_atom": 8}, "notes_on_the_results": {"notes": ["Its moments are too faint for the states to be ranked, so the kind of order isn't decided.", "DFT often gives a metal weak moments that the real one lacks, so this one's may not be real.", "This is the lowest state found from four collinear starts."]}}